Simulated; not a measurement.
{"material": "amorphous Si₅₉Al₄₁ oxide", "family": "silicate, aluminate and oxynitride glasses", "design": {"Al": 41, "Mg": 0, "Sr": 0, "La": 0, "Y": 0, "Sc": 0, "Ta": 0, "Ti": 0, "nitrogen": 0}, "nominal_atomic_percent": {"Si": 21.11, "Al": 14.67, "O": 64.22}, "method": "One small cell of this glass, which a learned potential quenched from the melt. r²SCAN in the DFT code relaxed the atoms without spin, in a cell whose volume the potential had set, and HSE06 was run on the result. A gap lies between a cell's highest filled and lowest empty levels at Γ, so tail and defect states count. The formation energy is from the elements' crystals and O₂ and N₂ molecules, with no correction. The quench is many orders of magnitude faster than any real melt's, and the glass has no hydrogen or pores, so a deposited film may be denser or lighter. This composition may crystallise or unmix when it is really melted.", "check_against_measurements": "None of these values has been checked against measurements.", "atoms_in_the_cell": {"Al": 12, "O": 52, "Si": 17}, "shows_crystalline_order": false, "formation_energy_ev_per_atom": -2.944, "r2scan_gap_ev": 4.802, "hse06_gap_ev": 5.924, "relaxation": {"converged": true, "steps": 6, "energy_change_ev": -0.109, "largest_force_left_ev_per_angstrom": 0.031}, "structure_from_the_learned_potential": {"cubic_cell_side_angstrom": 10.389, "positions_angstrom": {"Al": [[3.057, 9.355, 5.979], [0.479, 7.134, 10.191], [7.089, 6.232, 4.662], [2.207, 1.948, 5.217], [7.27, 2.773, 7.734], [5.663, 8.235, 5.619], [8.973, 3.848, 3.909], [6.063, 7.907, 10.09], [5.094, 0.823, 2.743], [7.628, 1.616, 4.731], [7.42, 2.771, 1.588], [3.629, 6.899, 0.601]], "O": [[9.155, 8.8, 6.396], [6.298, 1.981, 9.109], [3.49, 0.637, 5.471], [0.222, 3.457, 10.3], [5.515, 6.599, 0.934], [7.744, 2.67, 3.305], [8.25, 0.059, 4.37], [6.001, 5.927, 3.397], [6.708, 9.583, 10.204], [2.017, 5.08, 8.009], [4.55, 1.799, 7.192], [1.11, 2.243, 6.552], [0.545, 5.872, 0.983], [3.462, 1.636, 2.426], [8.35, 2.175, 0.261], [9.131, 2.688, 5.365], [4.491, 4.196, 2.269], [8.46, 5.278, 4.655], [2.468, 9.608, 3.132], [6.845, 4.36, 1.295], [9.889, 8.202, 4.233], [3.389, 5.326, 10.347], [4.963, 9.499, 2.577], [4.497, 0.698, 9.804], [10.181, 4.536, 6.865], [2.15, 10.009, 9.44], [1.367, 9.317, 5.821], [6.942, 4.454, 7.662], [0.031, 8.785, 0.187], [9.096, 2.564, 8.079], [5.616, 9.809, 6.303], [6.158, 1.384, 1.393], [1.964, 3.742, 1.893], [4.542, 5.391, 7.94], [0.792, 6.83, 6.313], [6.827, 1.78, 6.34], [6.076, 6.556, 6.191], [10.309, 0.872, 9.5], [3.421, 8.666, 7.538], [9.869, 3.946, 2.455], [10.223, 6.467, 8.726], [4.343, 8.346, 10.01], [6.555, 6.955, 8.736], [1.243, 1.403, 3.855], [5.706, 1.281, 4.331], [2.193, 7.484, 9.809], [3.624, 3.176, 9.1], [1.195, 0.578, 1.3], [3.046, 3.29, 4.394], [3.339, 7.319, 2.268], [4.042, 8.3, 4.77], [7.185, 8.07, 4.642]], "Si": [[3.358, 4.783, 8.861], [9.644, 2.3, 9.737], [3.22, 3.375, 2.806], [10.088, 2.961, 6.685], [0.613, 5.753, 7.534], [0.213, 8.231, 5.757], [1.995, 0.679, 2.668], [4.577, 1.962, 8.766], [5.723, 5.284, 1.965], [3.735, 8.595, 3.121], [0.543, 4.313, 1.318], [8.562, 8.972, 4.847], [3.027, 8.711, 9.08], [6.083, 0.653, 10.282], [5.223, 0.959, 5.929], [0.78, 10.171, 10.324], [6.086, 5.818, 7.713]]}}, "structure_relaxed_by_dft": {"cubic_cell_side_angstrom": 10.389, "positions_angstrom": {"Al": [[3.028, 9.336, 5.945], [0.478, 7.124, 10.206], [7.114, 6.232, 4.645], [2.202, 1.94, 5.211], [7.28, 2.764, 7.76], [5.663, 8.235, 5.615], [8.961, 3.859, 3.907], [6.06, 7.9, 10.065], [5.095, 0.851, 2.76], [7.625, 1.619, 4.757], [7.498, 2.805, 1.606], [3.622, 6.898, 0.577]], "O": [[9.16, 8.79, 6.385], [6.308, 1.953, 9.109], [3.492, 0.626, 5.471], [0.251, 3.44, 10.282], [5.506, 6.583, 0.894], [7.701, 2.697, 3.35], [8.244, 0.063, 4.392], [6.046, 5.942, 3.36], [6.695, 9.591, 10.216], [2.019, 5.081, 8.021], [4.539, 1.763, 7.223], [1.114, 2.246, 6.556], [0.512, 5.862, 1.005], [3.464, 1.657, 2.452], [8.382, 2.153, 0.262], [9.139, 2.7, 5.373], [4.473, 4.228, 2.293], [8.492, 5.298, 4.657], [2.476, 9.616, 3.114], [6.832, 4.345, 1.265], [9.863, 8.192, 4.215], [3.363, 5.301, 10.382], [4.98, 9.528, 2.573], [4.488, 0.744, 9.876], [10.181, 4.546, 6.877], [2.149, 9.978, 9.4], [1.346, 9.31, 5.764], [6.912, 4.434, 7.662], [0.051, 8.783, 0.209], [9.104, 2.564, 8.083], [5.627, 9.798, 6.324], [6.192, 1.404, 1.418], [1.906, 3.753, 1.965], [4.544, 5.456, 8.006], [0.793, 6.832, 6.312], [6.83, 1.766, 6.369], [6.08, 6.546, 6.187], [10.326, 0.847, 9.472], [3.406, 8.635, 7.499], [9.745, 3.882, 2.367], [10.228, 6.475, 8.733], [4.345, 8.323, 9.956], [6.609, 6.971, 8.717], [1.23, 1.404, 3.848], [5.697, 1.291, 4.36], [2.196, 7.454, 9.793], [3.655, 3.193, 9.097], [1.221, 0.603, 1.272], [3.039, 3.3, 4.423], [3.353, 7.347, 2.238], [4.055, 8.314, 4.746], [7.18, 8.072, 4.637]], "Si": [[3.352, 4.798, 8.883], [9.674, 2.278, 9.728], [3.205, 3.397, 2.828], [10.097, 2.974, 6.682], [0.618, 5.769, 7.542], [0.199, 8.215, 5.729], [1.989, 0.688, 2.664], [4.575, 1.957, 8.79], [5.723, 5.281, 1.944], [3.749, 8.615, 3.095], [0.51, 4.3, 1.312], [8.559, 8.976, 4.847], [3.014, 8.667, 9.044], [6.087, 0.664, 10.314], [5.215, 0.94, 5.949], [0.806, 10.159, 10.316], [6.089, 5.823, 7.721]]}}, "run_times": ["a learned potential's quench at 7 K/ps in LAMMPS, 4 melts to a run, 4 runs (397 to 402 atoms): 3,123 to 3,152 s each on 4 vCPUs (AMD EPYC).", "a learned potential's quench of 6 small cells in LAMMPS (81 atoms): 163 s on 4 vCPUs (AMD EPYC).", "r²SCAN relaxation, 6 runs (81 atoms): 20 to 29 s each on 16 vCPUs (AMD EPYC, Intel Xeon).", "r²SCAN single point, 6 runs (81 atoms): 6 to 12 s each on 16 vCPUs (AMD EPYC, Intel Xeon).", "HSE06 single point, 6 runs (81 atoms): 12 to 30 s each on 16 vCPUs (AMD EPYC, Intel Xeon)."]}